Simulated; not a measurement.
{"material": "F-43m GaAs(110) on R-3m AgInO₂(01-12)", "family": "junctions of semiconductors and insulators", "design": {"substrate": "AgInO2", "film": "GaAs", "fit": 1}, "method": "One abrupt interface between two stoichiometric slabs in vacuum, at 0 K, with the film strained to the substrate. Indices are on the axes of each space group's standard setting. Each crystal was relaxed beforehand in r²SCAN+rVV10 in VASP. The learned potential PET-MAD ranked its faces and endings, and with D3 chose the arrangement, and but for magnetic metals and some other magnets set the film's thinning and inner displacements and each slab's far face, which DFT holds as they are. r²SCAN+rVV10 in our DFT code (PAW, 480 eV, dipole correction) relaxed up to 6 Å on each side of the interface, and the same atoms of each slab alone, for up to three pairs of endings. The values are those of the pair with the highest work of separation less the cost of its two cuts, which is the potential's less what the bare slabs gain in DFT. Band edges are those of the unstrained bulk crystals in HSE06, plus any spin–orbit shift from r²SCAN in VASP, lined up by the atoms' potentials in each slab's middle, and followed to the interface along any field there.", "check_against_measurements": {"summary": "The valence offsets were compared with published measurements on 103 pairs, whatever face was measured, and the conduction offsets on 40, many of them derived from measured gaps. They were 0.91 and 0.93 eV off (root mean square). Half of the valence offsets were within 0.38 eV, but 19 missed by over 1 eV, and the worst by 3.9 eV. Sorted afterwards, those with a face that is said to be made neutral by a partly filled plane, or with a warning of a field, did no better than predicting no change, and those with a gap of over 6 eV were about 1.2 eV off. The work and the dipole are unchecked. About a fifth of the library was added after this comparison: most of its magnets, ordered alloys and semimetals, every crystal of over 24 atoms, and those with Pr, Nd or a noble gas.", "properties": {"valence offset": {"bar": "missed, with a mean error in a change of 0.92 eV, against a bar of 0.35 and 1.76 for predicting no change", "least_change_taken_as_resolved": "0.95 eV"}, "conduction offset": {"bar": "missed, with a mean error in a change of 0.70 eV, against a bar of 0.35 and 1.42 for predicting no change", "least_change_taken_as_resolved": "0.95 eV"}}}, "known_limit": "Our DFT code often warns that a k-mesh, which is shifted off Γ, lacks the crystal's symmetry. For 107 bulk crystals with that warning, the HSE06 gaps were within 0.1 eV of VASP's. Its effect on the slabs is untested.", "warnings": ["Nothing tests how far the two crystals would react in time, or whether this interface could be grown. Other faces, endings or oxygen contents can give very different values."], "caution": "Some of these results are doubtful; see the notes after them.", "substrate": {"formula": "AgInO2", "space_group": "R-3m", "lattice_lengths_A": [3.275, 3.275, 18.912], "face": "(01-12)", "cells_in_the_ending": 1, "outer_planes_before_relaxing": "O, AgIn at 0.6 Å, O at 1.2 Å, O at 2.7 Å", "on_the_relaxed_bare_face": "each element's outermost atom lies at a depth of 0.0 Å for O, 0.6 Å for In and 0.7 Å for Ag", "hse06_gap_eV": 1.62, "r2scan_rvv10_gap_without_spin_orbit_coupling_eV": 0.7, "spin_orbit_coupling_included": true, "bare_ionisation_energy_eV": 6.28, "bare_electron_affinity_eV": 4.67}, "film": {"formula": "GaAs", "space_group": "F-43m", "lattice_lengths_A": [5.65, 5.65, 5.65], "face": "(110)", "cells_in_the_ending": 1, "outer_planes_before_relaxing": "GaAs, GaAs at 2.0 Å", "on_the_relaxed_bare_face": "each element's outermost atom lies at a depth of 0.0 Å for As and 0.7 Å for Ga", "note": "The lattice lengths are the unstrained crystal's, and the bare levels the strained film's.", "hse06_gap_eV": 1.31, "r2scan_rvv10_gap_without_spin_orbit_coupling_eV": 1.02, "spin_orbit_coupling_included": true, "bare_ionisation_energy_eV": 5.12, "bare_electron_affinity_eV": 3.82}, "fit": "3 cells of GaAs(110) on 3 of AgInO₂(01-12), with [1-1-2] along [01-1-1], in 64.7 Å² and 180 atoms; the film is strained by +0.4% and −4.9% in the plane and +1.6% along its normal", "values": {"valence_offset_eV": 1.6, "conduction_offset_eV": 1.29, "work_of_separation_J_per_m2": 0.84, "shortest_distance_across_A": 1.9, "interface_dipole_eV": 0.44, "alignment": "staggered (type II), with the lower conduction edge in AgInO₂ and the higher valence edge in GaAs"}, "standard_errors": {"valence_offset_eV": 0.2, "conduction_offset_eV": 0.2, "interface_dipole_eV": 0.2}, "definitions": {"valence_offset_eV": "The film's valence edge less the substrate's.", "conduction_offset_eV": "The film's conduction edge less the substrate's.", "work_of_separation_J_per_m2": "The energy to part the interface into two relaxed slabs, with the film still strained.", "shortest_distance_across_A": "The shortest distance between an atom of the substrate and one of the film.", "interface_dipole_eV": "How far joining raises the film's levels against the substrate's, from where a common vacuum level puts them.", "standard_errors": "Rough allowances for tied endings, a field in a slab, charge in r²SCAN's bands or a semimetal's gap on the k-mesh. They aren't statistical, and leave out the method's own error."}, "search": ["the learned potential PET-MAD, with D3's dispersion, relaxed 32 placings, and has a work of separation of 0.76 J/m² for this one", "AgInO₂ ends, before relaxing and in one cell of its face, in O, AgIn at 0.6 Å, O at 1.2 Å, O at 2.7 Å", "GaAs ends, before relaxing and in one cell of its face, in GaAs, GaAs at 2.0 Å"], "other_endings": [], "bonding": "shortest distance across 1.90 Å (Ga–O, the film's atom first); contacts within 1.17 times their covalent radii and 0.7 Å of both atoms' shortest: Ga–O 4.6 per nm² at 1.90–2.03 Å, As–Ag 3.1 per nm² at 2.57–2.67 Å, As–In 3.1 per nm² at 2.75–3.04 Å", "structure": {"cell_A": [[0.0, 6.582, 0.0], [-9.826, 0.0, 0.0], [0.0, 0.0, 60.48]], "symbols": "O Ag In O O Ag In O O Ag In O O Ag In O O Ag In O O Ag In O O Ag In O O Ag In O O Ag In O O Ag In O O Ag In O O Ag In O O Ag In O O Ag In O O Ag In O O Ag In O O Ag In O O Ag In O O Ag In O O Ag In O O Ag In O O Ag In O O Ag In O O Ag In O O Ag In O O Ag In O O Ag In O Ga As Ga As Ga As Ga As Ga As Ga As Ga As Ga As Ga As Ga As Ga As Ga As Ga As Ga As Ga As Ga As Ga As Ga As Ga As Ga As Ga As Ga As Ga As Ga As Ga As Ga As Ga As Ga As Ga As Ga As Ga As Ga As Ga As Ga As Ga As Ga As", "substrate_atoms": 108, "positions_from_the_learned_potential_A": [[-6.55, 2.05, 6.53], [-6.55, 0.08, 7.22], [-4.91, 3.17, 7.17], [-6.55, 4.59, 7.63], [-4.91, 2.88, 9.3], [-4.91, 0.89, 9.89], [-6.55, 4.2, 9.8], [-4.91, 5.47, 10.42], [-6.55, 3.68, 11.93], [-6.55, 1.69, 12.53], [-4.91, 4.98, 12.53], [-6.55, 6.29, 13.12], [-4.91, 4.49, 14.65], [-4.91, 2.51, 15.24], [-6.55, 5.8, 15.24], [-4.91, 0.52, 15.84], [-6.55, 5.31, 17.37], [-6.55, 3.32, 17.96], [-4.91, 0.03, 17.96], [-6.55, 1.33, 18.56], [-4.91, 6.12, 20.08], [-4.91, 4.14, 20.68], [-6.55, 0.85, 20.68], [-4.91, 2.15, 21.27], [-6.55, 0.36, 22.8], [-6.55, 4.95, 23.4], [-4.91, 1.66, 23.4], [-6.55, 2.96, 23.99], [-4.94, 1.17, 25.51], [-4.89, 5.74, 26.1], [-6.55, 2.52, 26.09], [-4.87, 3.76, 26.77], [-6.59, 1.99, 28.19], [-6.62, 6.52, 28.44], [-4.88, 3.15, 28.86], [-6.56, 4.62, 29.28], [-3.28, 2.05, 6.53], [-3.27, 0.08, 7.22], [-1.64, 3.17, 7.17], [-3.28, 4.59, 7.63], [-1.64, 2.88, 9.3], [-1.64, 0.89, 9.89], [-3.28, 4.2, 9.8], [-1.64, 5.47, 10.42], [-3.28, 3.68, 11.93], [-3.28, 1.69, 12.53], [-1.64, 4.98, 12.53], [-3.28, 6.29, 13.12], [-1.64, 4.49, 14.65], [-1.64, 2.51, 15.24], [-3.28, 5.8, 15.24], [-1.64, 0.52, 15.84], [-3.28, 5.31, 17.37], [-3.28, 3.32, 17.96], [-1.64, 0.03, 17.96], [-3.28, 1.33, 18.56], [-1.64, 6.12, 20.08], [-1.64, 4.14, 20.68], [-3.28, 0.85, 20.68], [-1.64, 2.15, 21.27], [-3.28, 0.36, 22.8], [-3.28, 4.95, 23.4], [-1.64, 1.66, 23.4], [-3.28, 2.96, 23.99], [-1.66, 1.1, 25.5], [-1.63, 5.7, 26.23], [-3.27, 2.42, 26.12], [-1.62, 3.69, 26.89], [-3.34, 1.75, 28.18], [-2.94, 6.28, 29.14], [-1.58, 2.77, 28.89], [-3.05, 4.1, 29.75], [-0.0, 2.05, 6.53], [-9.83, 0.08, 7.22], [-8.19, 3.17, 7.17], [-0.0, 4.59, 7.63], [-8.19, 2.88, 9.3], [-8.19, 0.89, 9.89], [-9.83, 4.2, 9.8], [-8.19, 5.47, 10.42], [-9.83, 3.68, 11.93], [-9.83, 1.69, 12.53], [-8.19, 4.98, 12.53], [0.0, 6.29, 13.12], [-8.19, 4.49, 14.65], [-8.19, 2.51, 15.24], [-9.83, 5.8, 15.24], [-8.19, 0.52, 15.84], [-9.83, 5.31, 17.37], [-9.83, 3.32, 17.96], [-8.19, 0.03, 17.96], [-9.83, 1.33, 18.56], [-8.19, 6.12, 20.08], [-8.19, 4.14, 20.68], [-9.83, 0.85, 20.68], [-8.19, 2.15, 21.27], [-9.83, 0.36, 22.8], [0.0, 4.95, 23.4], [-8.19, 1.66, 23.4], [-9.83, 2.96, 23.99], [-8.15, 1.16, 25.49], [-8.22, 5.74, 26.07], [-0.01, 2.43, 26.06], [-8.24, 3.77, 26.75], [-9.77, 1.7, 28.02], [-9.69, 6.14, 28.67], [-8.22, 3.18, 28.83], [-9.69, 2.93, 30.31], [-0.13, 4.2, 53.27], [-8.99, 2.12, 53.95], [-9.7, 1.26, 51.75], [-8.87, 5.59, 51.63], [-9.73, 4.54, 49.6], [-8.9, 2.29, 49.64], [-9.72, 1.26, 47.6], [-8.88, 5.6, 47.6], [-9.72, 4.55, 45.57], [-8.88, 2.31, 45.57], [-9.72, 1.26, 43.54], [-8.88, 5.6, 43.54], [-9.72, 4.55, 41.51], [-8.88, 2.31, 41.51], [-9.72, 1.26, 39.48], [-8.88, 5.6, 39.48], [-9.72, 4.55, 37.45], [-8.88, 2.31, 37.45], [-9.75, 1.29, 35.43], [-8.88, 5.65, 35.4], [-9.69, 4.69, 33.28], [-8.85, 2.44, 33.52], [-9.78, 1.5, 31.54], [-9.01, 5.79, 31.14], [-3.4, 6.4, 53.27], [-2.44, 4.32, 53.95], [-3.15, 3.46, 51.75], [-2.32, 1.21, 51.63], [-3.18, 0.15, 49.6], [-2.35, 4.49, 49.64], [-3.17, 3.45, 47.6], [-2.33, 1.21, 47.6], [-3.17, 0.16, 45.57], [-2.33, 4.51, 45.57], [-3.17, 3.45, 43.54], [-2.33, 1.21, 43.54], [-3.17, 0.16, 41.51], [-2.33, 4.51, 41.51], [-3.17, 3.45, 39.48], [-2.33, 1.21, 39.48], [-3.17, 0.16, 37.45], [-2.33, 4.51, 37.45], [-3.14, 3.45, 35.41], [-2.36, 1.2, 35.41], [-3.23, 0.16, 33.37], [-2.28, 4.55, 33.42], [-3.24, 3.38, 31.55], [-2.35, 1.13, 31.33], [-6.68, 2.01, 53.27], [-5.71, 6.51, 53.95], [-6.43, 5.65, 51.75], [-5.6, 3.4, 51.63], [-6.46, 2.34, 49.6], [-5.62, 0.1, 49.64], [-6.44, 5.65, 47.6], [-5.61, 3.41, 47.6], [-6.44, 2.35, 45.57], [-5.61, 0.12, 45.57], [-6.44, 5.65, 43.54], [-5.61, 3.41, 43.54], [-6.44, 2.35, 41.51], [-5.61, 0.12, 41.51], [-6.44, 5.65, 39.48], [-5.61, 3.41, 39.48], [-6.44, 2.35, 37.45], [-5.61, 0.12, 37.45], [-6.44, 5.61, 35.38], [-5.58, 3.37, 35.45], [-6.45, 2.14, 33.54], [-5.66, 6.5, 33.26], [-6.68, 5.13, 31.22], [-5.63, 3.02, 31.49]], "relaxed_positions_A": [[-6.55, 2.05, 6.53], [-6.55, 0.08, 7.22], [-4.91, 3.17, 7.17], [-6.55, 4.59, 7.63], [-4.91, 2.88, 9.3], [-4.91, 0.89, 9.89], [-6.55, 4.2, 9.8], [-4.91, 5.47, 10.42], [-6.55, 3.68, 11.93], [-6.55, 1.69, 12.53], [-4.91, 4.98, 12.53], [-6.55, 6.29, 13.12], [-4.91, 4.49, 14.65], [-4.91, 2.51, 15.24], [-6.55, 5.8, 15.24], [-4.91, 0.52, 15.84], [-6.55, 5.31, 17.37], [-6.55, 3.32, 17.96], [-4.91, 0.03, 17.96], [-6.55, 1.33, 18.56], [-4.91, 6.12, 20.08], [-4.91, 4.14, 20.68], [-6.55, 0.85, 20.68], [-4.91, 2.15, 21.27], [-6.55, 0.36, 22.8], [-6.55, 4.95, 23.4], [-4.91, 1.66, 23.4], [-6.55, 2.96, 23.99], [-4.93, 1.17, 25.5], [-4.88, 5.76, 26.11], [-6.55, 2.52, 26.1], [-4.87, 3.77, 26.75], [-6.59, 2.02, 28.2], [-6.59, 6.55, 28.48], [-4.88, 3.18, 28.85], [-6.53, 4.65, 29.26], [-3.28, 2.05, 6.53], [-3.27, 0.08, 7.22], [-1.64, 3.17, 7.17], [-3.28, 4.59, 7.63], [-1.64, 2.88, 9.3], [-1.64, 0.89, 9.89], [-3.28, 4.2, 9.8], [-1.64, 5.47, 10.42], [-3.28, 3.68, 11.93], [-3.28, 1.69, 12.53], [-1.64, 4.98, 12.53], [-3.28, 6.29, 13.12], [-1.64, 4.49, 14.65], [-1.64, 2.51, 15.24], [-3.28, 5.8, 15.24], [-1.64, 0.52, 15.84], [-3.28, 5.31, 17.37], [-3.28, 3.32, 17.96], [-1.64, 0.03, 17.96], [-3.28, 1.33, 18.56], [-1.64, 6.12, 20.08], [-1.64, 4.14, 20.68], [-3.28, 0.85, 20.68], [-1.64, 2.15, 21.27], [-3.28, 0.36, 22.8], [-3.28, 4.95, 23.4], [-1.64, 1.66, 23.4], [-3.28, 2.96, 23.99], [-1.65, 1.11, 25.49], [-1.63, 5.72, 26.26], [-3.27, 2.43, 26.13], [-1.61, 3.71, 26.88], [-3.34, 1.78, 28.17], [-2.94, 6.3, 29.14], [-1.58, 2.8, 28.91], [-3.06, 4.11, 29.75], [-0.0, 2.05, 6.53], [-9.83, 0.08, 7.22], [-8.19, 3.17, 7.17], [0.0, 4.59, 7.63], [-8.19, 2.88, 9.3], [-8.19, 0.89, 9.89], [-9.83, 4.2, 9.8], [-8.19, 5.47, 10.42], [-9.83, 3.68, 11.93], [-9.83, 1.69, 12.53], [-8.19, 4.98, 12.53], [0.0, 6.29, 13.12], [-8.19, 4.49, 14.65], [-8.19, 2.51, 15.24], [-9.83, 5.8, 15.24], [-8.19, 0.52, 15.84], [-9.83, 5.31, 17.37], [-9.83, 3.32, 17.96], [-8.19, 0.03, 17.96], [-9.83, 1.33, 18.56], [-8.19, 6.12, 20.08], [-8.19, 4.14, 20.68], [-9.83, 0.85, 20.68], [-8.19, 2.15, 21.27], [-9.83, 0.36, 22.8], [0.0, 4.95, 23.4], [-8.19, 1.66, 23.4], [-9.83, 2.96, 23.99], [-8.16, 1.17, 25.48], [-8.23, 5.76, 26.09], [-0.01, 2.44, 26.08], [-8.24, 3.78, 26.74], [-9.77, 1.71, 28.04], [-9.69, 6.15, 28.68], [-8.21, 3.22, 28.84], [-9.68, 2.95, 30.31], [-0.13, 4.18, 53.27], [-8.99, 2.1, 53.96], [-9.7, 1.24, 51.75], [-8.88, 5.57, 51.63], [-9.73, 4.52, 49.61], [-8.9, 2.27, 49.65], [-9.72, 1.24, 47.6], [-8.88, 5.58, 47.6], [-9.72, 4.53, 45.57], [-8.88, 2.29, 45.57], [-9.72, 1.24, 43.54], [-8.88, 5.58, 43.54], [-9.72, 4.53, 41.51], [-8.88, 2.29, 41.51], [-9.72, 1.24, 39.48], [-8.88, 5.58, 39.48], [-9.72, 4.53, 37.45], [-8.88, 2.29, 37.45], [-9.76, 1.27, 35.44], [-8.88, 5.62, 35.39], [-9.69, 4.68, 33.27], [-8.86, 2.43, 33.52], [-9.79, 1.5, 31.53], [-8.98, 5.8, 31.13], [-3.41, 6.37, 53.27], [-2.44, 4.3, 53.96], [-3.15, 3.43, 51.75], [-2.32, 1.18, 51.63], [-3.18, 0.13, 49.61], [-2.35, 4.46, 49.65], [-3.17, 3.43, 47.6], [-2.33, 1.19, 47.6], [-3.17, 0.14, 45.57], [-2.33, 4.48, 45.57], [-3.17, 3.43, 43.54], [-2.33, 1.19, 43.54], [-3.17, 0.14, 41.51], [-2.33, 4.48, 41.51], [-3.17, 3.43, 39.48], [-2.33, 1.19, 39.48], [-3.17, 0.14, 37.45], [-2.33, 4.48, 37.45], [-3.14, 3.44, 35.42], [-2.37, 1.18, 35.41], [-3.24, 0.15, 33.37], [-2.29, 4.53, 33.42], [-3.25, 3.38, 31.55], [-2.35, 1.12, 31.33], [-6.68, 1.99, 53.27], [-5.71, 6.49, 53.96], [-6.43, 5.63, 51.75], [-5.6, 3.38, 51.63], [-6.46, 2.32, 49.61], [-5.62, 0.07, 49.65], [-6.45, 5.62, 47.6], [-5.61, 3.39, 47.6], [-6.45, 2.33, 45.57], [-5.61, 0.09, 45.57], [-6.45, 5.62, 43.54], [-5.61, 3.39, 43.54], [-6.45, 2.33, 41.51], [-5.61, 0.09, 41.51], [-6.45, 5.62, 39.48], [-5.61, 3.39, 39.48], [-6.45, 2.33, 37.45], [-5.61, 0.09, 37.45], [-6.44, 5.59, 35.4], [-5.58, 3.34, 35.45], [-6.46, 2.12, 33.55], [-5.67, 6.47, 33.25], [-6.65, 5.12, 31.23], [-5.64, 2.98, 31.48]], "largest_force_eV_per_A": 0.015}, "notes_on_the_results": {"warnings": ["In r²SCAN's narrower gaps the two crystals' bands overlap, so charge that passes between them may make the offsets too small.", "The joined cell has rearranged, moving an atom of O in AgInO₂ by 1.9 Å, and another search could end elsewhere.", "The crystals have begun to react or mix, and the values include that. These atoms have lost at least half of their shortest bonds to their own crystal, and are bonded to the other: 1 Ag of AgInO₂ (from O to As)."]}, "run_times": ["structure search with the learned potential PET-MAD and D3 (180 atoms): 304 s on 16 vCPUs (AMD EPYC).", "r²SCAN+rVV10 potentials and edges of a bulk crystal in our DFT code, 2 runs (2 to 4 atoms): 7 to 9 s each on 16 vCPUs (Intel Xeon).", "HSE06 band edges of a bulk crystal in our DFT code, 2 runs (2 to 4 atoms): 6 to 11 s each on 16 vCPUs (AMD EPYC, Intel Xeon).", "r²SCAN+rVV10 relaxation of a slab in our DFT code, 3 runs (72 to 180 atoms): 85 to 836 s each on 16 vCPUs (AMD EPYC, Intel Xeon).", "r²SCAN+rVV10 single point of a slab in our DFT code, 3 runs (72 to 180 atoms): 44 to 363 s each on 16 vCPUs (AMD EPYC, Intel Xeon)."]}